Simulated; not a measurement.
{"material": "a (001) superlattice of perovskite SrTiO₃ and CaHfO₃, with 1 and 1 planes of cations in turn, stress-free", "wanted": "its energy against competing phases", "series": ["a (001) superlattice of perovskite SrTiO₃ and another oxide, with 1 and 1 planes of cations in turn, stress-free: that oxide changes", "a (hkl) superlattice of perovskite SrTiO₃ and CaHfO₃, with 1 and 1 planes of cations in turn, stress-free: the layers' plane changes"], "method": "Plane-wave PAW DFT in VASP 6.6.1 (a patched build, r10), at 0 K and without spin, in a neutral periodic cell, Sr₄Ca₄Ti₄Hf₄O₂₄. It has a cutoff of 600 eV, mostly the GW potentials, a correction for Pulay stress, and 8 k-points, moved a quarter of a step off Γ. The learned potential PET-MAD searched for distortions from 34 shaken starts, and PBEsol relaxed its lowest 3 minima and went on from the lowest. Each functional relaxed the atoms and the lattice itself, and went on downhill wherever a vibration at Γ was unstable, alone or with a strain, whose stiffness was taken from the learned potential. So only distortions with this cell's period were tried. Each other phase has its own search and relaxations, in a cell and on a k-mesh of its own. HSE06's energies are for the r²SCAN+rVV10 structures, as PBEsol's on a fine k-mesh plus the hybrid's change from it on a coarse one.", "definitions": "A formula unit is that of the undoped host, SrTiO₃, with its share of any added or missing atoms. Energies have no zero-point or thermal part, and no surfaces. A cell's framework is the bonds of the cations on Ti's sites, up to 1.3 times each one's mean length. The cell counts as its phase while it keeps most of the ideal framework's bonds, gains few others, and keeps roughly its shape, so it may be tilted, distorted, or rebuilt around a dopant. Coordinations are Hoppe's effective ones. Other compounds of these elements, which weren't tried, may lie lower.", "known_errors": ["These energies have no check against measurements for such oxides.", "No superlattice has a check against measurements.", "In four cases, finer k-meshes moved these energies by up to 1.5 meV per formula unit (6% of that difference), and HSE06's by up to 4 meV (1% of that one).", "The learned potential slightly favours polar forms. Of the first 135 cells that were searched again from another seed, two ended lower, by 1 and 4 meV per formula unit. "], "a_formula_unit_could_split_into": {"perovskite SrTiO₃": 0.5, "perovskite CaHfO₃": 0.5}, "its energy over the compounds into which it could split, in meV per formula unit": {"r²SCAN+rVV10": 135.8, "PBEsol": 124.4, "LDA": 141.8, "HSE06": 126.1, "methods_agree_on_the_sign": "yes"}, "each_phase_in_r²SCAN+rVV10": {"perovskite": {"space_group": "Pc", "a_b_c_A": [3.959, 3.959, 3.938], "volume_per_formula_unit_A3": 61.73, "mean_bond_A_and_coordination": {"Sr": [2.648, 8.4], "Ca": [2.508, 7.5], "Ti": [1.945, 5.4], "Hf": [2.063, 6.0]}, "framework's_bonds": {"ideal": 48, "lost": 0, "new": 0}, "largest_shift_from_an_ideal_site_A": 0.61, "HSE06_gap_eV": 4.34}, "perovskite SrTiO₃": {"space_group": "Cc", "a_b_c_A": [3.899, 3.899, 3.894], "volume_per_formula_unit_A3": 59.2, "mean_bond_A_and_coordination": {"Sr": [2.743, 11.7], "Ti": [1.949, 5.9]}, "framework's_bonds": {"ideal": 24, "lost": 0, "new": 0}, "largest_shift_from_an_ideal_site_A": 0.13, "HSE06_gap_eV": 3.49}, "perovskite CaHfO₃": {"space_group": "Pnma", "a_b_c_A": [3.98, 3.98, 3.971], "volume_per_formula_unit_A3": 62.87, "mean_bond_A_and_coordination": {"Ca": [2.443, 6.4], "Hf": [2.079, 6.0]}, "framework's_bonds": {"ideal": 24, "lost": 0, "new": 0}, "largest_shift_from_an_ideal_site_A": 0.62, "HSE06_gap_eV": 6.17}}, "run_times": ["a search with the learned potential PET-MAD, 3 runs (20 to 40 atoms): 56 to 296 s each on 16 vCPUs (AMD EPYC, Intel Xeon).", "PBEsol relaxation in VASP, 4 runs (40 atoms): 289 to 599 s each on 32 vCPUs (AMD EPYC, Intel Xeon).", "PBEsol forces on displaced atoms in VASP, 4 runs (40 atoms): 1,650 to 2,535 s each on 32 vCPUs (AMD EPYC, Intel Xeon).", "r²SCAN+rVV10 relaxation in VASP (40 atoms): 972 s on 32 vCPUs (Intel Xeon).", "PBEsol permittivity and Born charges by perturbation theory in VASP, 2 runs (40 atoms): 1,490 to 2,363 s each on 32 vCPUs (AMD EPYC, Intel Xeon).", "r²SCAN+rVV10 forces on displaced atoms in VASP, 4 runs (40 atoms): 883 to 1,430 s each on 32 vCPUs (AMD EPYC, Intel Xeon).", "r²SCAN+rVV10 relaxation under constant forces in VASP, 2 runs (40 atoms): 1,501 to 1,575 s each on 32 vCPUs (AMD EPYC).", "r²SCAN+rVV10 levels on a fine mesh in VASP (40 atoms): 995 s on 32 vCPUs (AMD EPYC).", "PBEsol relaxation under constant forces in VASP, 2 runs (40 atoms): 429 to 467 s each on 32 vCPUs (AMD EPYC).", "PBEsol levels on a fine mesh in VASP, 2 runs (40 atoms): 452 to 580 s each on 32 vCPUs (AMD EPYC, Intel Xeon).", "LDA relaxation in VASP (40 atoms): 960 s on 32 vCPUs (AMD EPYC).", "LDA forces on displaced atoms in VASP (40 atoms): 1,069 s on 32 vCPUs (AMD EPYC).", "LDA permittivity and Born charges by perturbation theory in VASP (40 atoms): 1,499 s on 32 vCPUs (AMD EPYC).", "LDA relaxation under constant forces in VASP, 2 runs (40 atoms): 347 to 402 s each on 32 vCPUs (AMD EPYC).", "LDA levels on a fine mesh in VASP (40 atoms): 610 s on 32 vCPUs (AMD EPYC).", "HSE06 single point in VASP, 3 runs (20 to 40 atoms): 371 to 1,514 s each on 32 vCPUs (AMD EPYC, Intel Xeon).", "dielectric-dependent hybrid single point in VASP (40 atoms): 1,517 s on 32 vCPUs (AMD EPYC).", "PBEsol relaxation in VASP, 4 runs (20 atoms): 111 to 316 s each on 16 vCPUs (AMD EPYC).", "PBEsol forces on displaced atoms in VASP, 4 runs (20 atoms): 459 to 1,289 s each on 16 vCPUs (AMD EPYC, Intel Xeon).", "r²SCAN+rVV10 relaxation in VASP, 3 runs (20 atoms): 293 to 1,237 s each on 16 vCPUs (AMD EPYC).", "PBEsol permittivity and Born charges by perturbation theory in VASP, 2 runs (20 atoms): 519 to 1,308 s each on 16 vCPUs (AMD EPYC).", "r²SCAN+rVV10 forces on displaced atoms in VASP, 5 runs (20 atoms): 593 to 840 s each on 16 vCPUs (AMD EPYC).", "LDA relaxation in VASP, 2 runs (20 atoms): 231 to 856 s each on 16 vCPUs (AMD EPYC).", "LDA forces on displaced atoms in VASP, 4 runs (20 atoms): 135 to 367 s each on 16 vCPUs (AMD EPYC).", "PBEsol levels on a fine mesh in VASP, 2 runs (20 atoms): 176 to 204 s each on 16 vCPUs (AMD EPYC)."]}